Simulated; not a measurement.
{"material": "Pnma PtSi(101) on F-43m ZnSe(110)", "family": "metals on semiconductors and insulators", "design": {"substrate": "ZnSe", "film": "PtSi", "fit": 1}, "method": "One abrupt interface between two stoichiometric slabs in vacuum, at 0 K, with the film strained to the substrate. Indices are on the axes of each space group's standard setting. Each crystal was relaxed beforehand in r²SCAN+rVV10 in VASP. The learned potential PET-MAD ranked its faces and endings, and with D3 chose the arrangement, and but for magnetic metals and some other magnets set the film's thinning and inner displacements and each slab's far face, which DFT holds as they are. r²SCAN+rVV10 in our DFT code (PAW, 480 eV, dipole correction) relaxed up to 6 Å on each side of the interface, and the same atoms of each slab alone, for up to three pairs of endings. The values are those of the pair with the highest work of separation less the cost of its two cuts, which is the potential's less what the bare slabs gain in DFT. Band edges are those of the unstrained bulk crystals in HSE06, plus any spin–orbit shift from r²SCAN in VASP, lined up by the atoms' potentials in each slab's middle, and followed to the interface along any field there.", "check_against_measurements": {"summary": "The barriers were compared with published measurements on 249 pairs, whatever face was measured and with a pair's two barriers related by its measured gap, and were 0.45 eV off for electrons and 0.53 for holes (root mean square), with the largest misses on wide gaps. Their differences between two substrates under one metal beat predicting none, though for electrons only narrowly without the gaps of over 5 eV, but those between two metals on one substrate didn't: they were 0.44 eV off against 0.38, though 70% of those measured at 0.2 eV or more had the right sign. The works were compared with those of 62 pairs, mostly from liquid drops on ceramics or glass and then raised by 28% (the median by which the solid metals' calculated surface energies exceed their liquids' measured surface tensions), and were 0.76 J/m² too high on average, most of all on nitrides, SiC and diamond, and their differences were worse than predicting none (1.04 against 0.54 J/m²). The dipole is unchecked. Where two metals' barriers were calculated to differ by 0.65 eV or more, the measured difference was typically a third of that, so a ranking of metals is the calculation's, and may not hold in real contacts. The 25 electron barriers that were calculated at 0.6 eV or less, with 1.5 eV or more for holes, were 0.5 eV too low on average. About a fifth of the library was added after this comparison: most of its magnets, ordered alloys and semimetals, every crystal of over 24 atoms, and those with Pr, Nd or a noble gas. Eleven electron barriers with those metals, seven of them Cr's, were then 0.77 eV off, or 0.43 without Cr on BN, which was 2.2 eV too low. Three more were stopped unfinished.", "properties": {"electron barrier": {"bar": "missed, with an error in a change of substrate of 0.63 eV, against a bar of 0.40 and 1.31 for predicting no change", "least_change_taken_as_resolved": "0.65 eV"}, "hole barrier": {"bar": "missed, with an error in a change of substrate of 0.80 eV, against a bar of 0.40 and 1.71 for predicting no change", "least_change_taken_as_resolved": "0.8 eV"}}, "failed": {"a barrier's change between two metals on one substrate": "an error of 0.44 eV, against a bar of 0.40 and 0.38 for predicting no change", "work of separation": "an error in a change of 1.04 J/m², against a bar of 0.45 and 0.54 for predicting no change"}}, "known_limit": "Against measurements of liquid metals on crystals with a gap, this method's works of separation did worse than predicting no change. They are those of ideal, clean faces, and can be many times the measured ones, above all on diamond, SiC and nitrides. Our DFT code often warns that a k-mesh, which is shifted off Γ, lacks the crystal's symmetry. For 107 bulk crystals with that warning, the HSE06 gaps were within 0.1 eV of VASP's. Its effect on the slabs is untested.", "warnings": ["Nothing tests how far the two crystals would react in time, or whether this interface could be grown. Other faces, endings or oxygen contents can give very different values."], "substrate": {"formula": "ZnSe", "space_group": "F-43m", "lattice_lengths_A": [5.645, 5.645, 5.645], "face": "(110)", "cells_in_the_ending": 1, "outer_planes_before_relaxing": "ZnSe, ZnSe at 2.0 Å", "on_the_relaxed_bare_face": "each element's outermost atom lies at a depth of 0.0 Å for Se and 0.6 Å for Zn", "hse06_gap_eV": 2.34, "r2scan_rvv10_gap_without_spin_orbit_coupling_eV": 1.87, "spin_orbit_coupling_included": true, "bare_ionisation_energy_eV": 6.18, "bare_electron_affinity_eV": 3.84}, "film": {"formula": "PtSi", "space_group": "Pnma", "lattice_lengths_A": [5.611, 3.606, 5.932], "face": "(101)", "cells_in_the_ending": 1, "outer_planes_before_relaxing": "Pt₂Si, Si at 0.9 Å, Si at 1.7 Å, Pt₂Si at 2.5 Å", "on_the_relaxed_bare_face": "each element's outermost atom lies at a depth of 0.0 Å for Si and 0.1 Å for Pt", "note": "The lattice lengths are the unstrained crystal's, and the bare levels the strained film's.", "bare_work_function_eV": 5.06}, "fit": "3 cells of PtSi(101) on 4 of ZnSe(110), with [10-1] along [1-10], in 90.1 Å² and 152 atoms; the film is strained by +4.3% and −2.2% in the plane and −1.3% along its normal", "values": {"electron_barrier_eV": 1.23, "hole_barrier_eV": 1.11, "work_of_separation_J_per_m2": 1.02, "shortest_distance_across_A": 2.5, "interface_dipole_eV": -0.01}, "standard_errors": {}, "definitions": {"electron_barrier_eV": "The substrate's conduction edge less the Fermi level.", "hole_barrier_eV": "The Fermi level less the substrate's valence edge.", "work_of_separation_J_per_m2": "The energy to part the interface into two relaxed slabs, with the film still strained.", "shortest_distance_across_A": "The shortest distance between an atom of the substrate and one of the film.", "interface_dipole_eV": "How far joining raises the film's levels against the substrate's, from where a common vacuum level puts them."}, "search": ["the learned potential PET-MAD, with D3's dispersion, relaxed 32 placings, and has a work of separation of 1.02 J/m² for this one", "ZnSe ends, before relaxing and in one cell of its face, in ZnSe, ZnSe at 2.0 Å", "PtSi ends, before relaxing and in one cell of its face, in Pt₂Si, Si at 0.9 Å, Si at 1.7 Å, Pt₂Si at 2.5 Å"], "other_endings": [], "bonding": "shortest distance across 2.50 Å (Pt–Zn, the film's atom first); contacts within 1.17 times their covalent radii and 0.7 Å of both atoms' shortest: Pt–Zn 4.4 per nm² at 2.50–2.58 Å, Pt–Se 4.4 per nm² at 2.59–2.63 Å, Si–Zn 1.1 per nm² at 2.68 Å", "structure": {"cell_A": [[7.983, 0.0, 0.0], [0.0, 11.289, 0.0], [0.0, 0.0, 44.8]], "symbols": "Zn Se Zn Se Zn Se Zn Se Zn Se Zn Se Zn Se Zn Se Zn Se Zn Se Zn Se Zn Se Zn Se Zn Se Zn Se Zn Se Zn Se Zn Se Zn Se Zn Se Zn Se Zn Se Zn Se Zn Se Zn Se Zn Se Zn Se Zn Se Zn Se Zn Se Zn Se Zn Se Zn Se Zn Se Zn Se Zn Se Zn Se Zn Se Zn Se Zn Se Pt Pt Si Si Si Si Pt Pt Pt Pt Si Si Si Si Pt Pt Pt Pt Si Si Si Si Pt Pt Pt Pt Si Si Si Si Pt Pt Pt Pt Si Si Si Si Pt Pt Pt Pt Si Si Si Si Pt Pt Pt Pt Si Si Si Si Pt Pt Pt Pt Si Si Si Si Pt Pt Pt Pt Si Si Si Si Pt Pt", "substrate_atoms": 80, "positions_from_the_learned_potential_A": [[1.99, 3.24, 7.7], [3.99, 4.36, 7.07], [0.0, 11.28, 9.14], [2.0, 1.41, 9.24], [2.0, 2.83, 11.24], [0.0, 4.25, 11.19], [0.0, 0.0, 13.21], [2.0, 1.41, 13.21], [2.0, 2.82, 15.2], [0.0, 4.23, 15.2], [0.0, 0.0, 17.2], [2.0, 1.41, 17.2], [2.0, 2.82, 19.2], [0.0, 4.23, 19.2], [7.97, 0.01, 21.19], [2.01, 1.38, 21.18], [2.03, 2.77, 23.18], [0.04, 4.14, 23.13], [7.83, 0.15, 25.13], [2.15, 1.11, 25.0], [1.99, 8.88, 7.7], [3.99, 10.0, 7.07], [0.0, 5.63, 9.14], [2.0, 7.05, 9.24], [2.0, 8.48, 11.24], [0.0, 9.9, 11.19], [0.0, 5.64, 13.21], [2.0, 7.06, 13.21], [2.0, 8.47, 15.2], [0.0, 9.88, 15.2], [0.0, 5.64, 17.2], [2.0, 7.06, 17.2], [2.0, 8.47, 19.2], [0.0, 9.88, 19.2], [0.03, 5.63, 21.18], [1.99, 7.07, 21.18], [1.97, 8.61, 23.06], [7.91, 9.92, 23.23], [0.38, 5.38, 25.15], [1.99, 7.29, 25.06], [5.98, 3.24, 7.7], [7.98, 4.36, 7.07], [3.99, 11.28, 9.14], [5.99, 1.41, 9.24], [5.99, 2.83, 11.24], [3.99, 4.25, 11.19], [3.99, 0.0, 13.21], [5.99, 1.41, 13.21], [5.99, 2.82, 15.2], [3.99, 4.23, 15.2], [3.99, 0.0, 17.2], [5.99, 1.41, 17.2], [5.99, 2.82, 19.2], [3.99, 4.23, 19.2], [4.03, 0.01, 21.17], [5.99, 1.45, 21.2], [5.92, 2.93, 23.14], [3.91, 4.3, 23.27], [4.12, 10.96, 25.26], [5.81, 1.52, 25.09], [5.98, 8.88, 7.7], [7.98, 10.0, 7.07], [3.99, 5.63, 9.14], [5.99, 7.05, 9.24], [5.99, 8.48, 11.24], [3.99, 9.9, 11.19], [3.99, 5.64, 13.21], [5.99, 7.06, 13.21], [5.99, 8.47, 15.2], [3.99, 9.88, 15.2], [3.99, 5.64, 17.2], [5.99, 7.06, 17.2], [5.99, 8.47, 19.2], [3.99, 9.88, 19.2], [3.97, 5.64, 21.2], [6.0, 7.0, 21.17], [6.0, 8.43, 23.13], [4.05, 9.82, 23.11], [3.94, 5.83, 25.18], [6.22, 6.83, 25.03], [6.36, 10.14, 37.61], [2.31, 8.25, 37.57], [7.87, 8.26, 37.73], [4.67, 8.26, 37.02], [2.54, 10.14, 36.21], [7.25, 10.14, 35.47], [4.82, 10.14, 35.24], [0.76, 8.26, 35.22], [2.44, 10.14, 33.74], [6.41, 8.25, 33.69], [4.01, 8.26, 33.6], [0.77, 8.27, 32.85], [6.67, 10.13, 32.15], [3.43, 10.09, 31.41], [1.03, 10.19, 31.28], [5.0, 8.15, 31.28], [6.67, 10.02, 29.75], [2.71, 8.31, 29.74], [0.27, 8.23, 29.56], [4.99, 8.23, 28.82], [2.84, 10.13, 27.94], [7.61, 10.02, 27.38], [5.18, 10.14, 27.4], [1.22, 8.2, 27.38], [6.36, 2.61, 37.61], [2.31, 0.73, 37.57], [7.87, 0.73, 37.73], [4.67, 0.73, 37.02], [2.54, 2.61, 36.21], [7.25, 2.61, 35.47], [4.82, 2.61, 35.24], [0.76, 0.73, 35.22], [2.44, 2.62, 33.74], [6.41, 0.72, 33.69], [4.01, 0.73, 33.6], [0.77, 0.74, 32.85], [6.67, 2.6, 32.15], [3.43, 2.55, 31.4], [1.02, 2.65, 31.3], [4.99, 0.62, 31.25], [6.66, 2.49, 29.77], [2.68, 0.82, 29.68], [0.23, 0.64, 29.51], [4.96, 0.76, 28.78], [2.87, 2.67, 27.89], [7.69, 2.64, 27.46], [5.28, 2.64, 27.33], [1.14, 0.71, 27.34], [6.36, 6.37, 37.61], [2.31, 4.49, 37.57], [7.87, 4.49, 37.73], [4.67, 4.49, 37.02], [2.54, 6.37, 36.21], [7.25, 6.38, 35.47], [4.82, 6.38, 35.24], [0.76, 4.5, 35.22], [2.44, 6.38, 33.74], [6.41, 4.49, 33.69], [4.01, 4.5, 33.6], [0.77, 4.51, 32.85], [6.67, 6.36, 32.15], [3.43, 6.32, 31.42], [1.02, 6.43, 31.3], [5.0, 4.39, 31.26], [6.65, 6.28, 29.77], [2.66, 4.53, 29.78], [0.23, 4.42, 29.63], [4.94, 4.47, 28.81], [2.89, 6.32, 28.04], [7.68, 6.36, 27.54], [5.23, 6.34, 27.36], [1.21, 4.48, 27.42]], "relaxed_positions_A": [[1.99, 3.24, 7.7], [3.99, 4.36, 7.07], [0.0, 11.28, 9.14], [2.0, 1.41, 9.24], [2.0, 2.83, 11.24], [0.0, 4.25, 11.19], [0.0, 0.0, 13.21], [2.0, 1.41, 13.21], [2.0, 2.82, 15.2], [0.0, 4.23, 15.2], [0.0, 0.0, 17.2], [2.0, 1.41, 17.2], [2.0, 2.82, 19.2], [0.0, 4.23, 19.2], [7.97, 0.02, 21.18], [2.04, 1.36, 21.16], [2.07, 2.71, 23.19], [0.1, 4.12, 23.08], [7.92, 0.3, 24.98], [2.27, 1.15, 25.07], [1.99, 8.88, 7.7], [3.99, 10.0, 7.07], [0.0, 5.63, 9.14], [2.0, 7.05, 9.24], [2.0, 8.48, 11.24], [0.0, 9.9, 11.19], [0.0, 5.64, 13.21], [2.0, 7.06, 13.21], [2.0, 8.47, 15.2], [0.0, 9.88, 15.2], [0.0, 5.64, 17.2], [2.0, 7.06, 17.2], [2.0, 8.47, 19.2], [0.0, 9.88, 19.2], [0.05, 5.65, 21.18], [2.01, 7.09, 21.18], [2.02, 8.63, 23.09], [7.95, 9.93, 23.2], [0.44, 5.35, 25.11], [2.0, 7.31, 25.08], [5.98, 3.24, 7.7], [7.98, 4.36, 7.07], [3.99, 11.28, 9.14], [5.99, 1.41, 9.24], [5.99, 2.83, 11.24], [3.99, 4.25, 11.19], [3.99, 0.0, 13.21], [5.99, 1.41, 13.21], [5.99, 2.82, 15.2], [3.99, 4.23, 15.2], [3.99, 0.0, 17.2], [5.99, 1.41, 17.2], [5.99, 2.82, 19.2], [3.99, 4.23, 19.2], [4.06, -0.0, 21.18], [6.0, 1.47, 21.2], [5.92, 3.0, 23.13], [3.9, 4.32, 23.27], [4.24, 10.95, 25.3], [5.87, 1.6, 25.08], [5.98, 8.88, 7.7], [7.98, 10.0, 7.07], [3.99, 5.63, 9.14], [5.99, 7.05, 9.24], [5.99, 8.48, 11.24], [3.99, 9.9, 11.19], [3.99, 5.64, 13.21], [5.99, 7.06, 13.21], [5.99, 8.47, 15.2], [3.99, 9.88, 15.2], [3.99, 5.64, 17.2], [5.99, 7.06, 17.2], [5.99, 8.47, 19.2], [3.99, 9.88, 19.2], [3.98, 5.66, 21.21], [6.02, 7.02, 21.2], [6.05, 8.39, 23.23], [4.12, 9.83, 23.14], [3.88, 5.78, 25.28], [6.23, 6.67, 25.06], [6.26, 10.08, 37.64], [2.22, 8.2, 37.6], [7.77, 8.2, 37.76], [4.57, 8.2, 37.04], [2.44, 10.08, 36.24], [7.15, 10.09, 35.5], [4.72, 10.08, 35.26], [0.66, 8.21, 35.25], [2.34, 10.09, 33.77], [6.31, 8.2, 33.72], [3.91, 8.2, 33.63], [0.67, 8.22, 32.88], [6.57, 10.07, 32.18], [3.34, 10.09, 31.4], [0.96, 10.11, 31.33], [4.92, 8.2, 31.31], [6.61, 10.06, 29.82], [2.57, 8.13, 29.77], [0.18, 8.27, 29.5], [4.87, 8.18, 28.85], [2.8, 10.09, 28.01], [7.45, 10.02, 27.26], [5.11, 10.09, 27.49], [1.1, 8.33, 27.33], [6.26, 2.56, 37.64], [2.22, 0.67, 37.6], [7.77, 0.68, 37.76], [4.57, 0.68, 37.04], [2.44, 2.56, 36.24], [7.15, 2.56, 35.5], [4.72, 2.56, 35.26], [0.66, 0.68, 35.25], [2.34, 2.56, 33.77], [6.31, 0.67, 33.72], [3.91, 0.68, 33.63], [0.67, 0.69, 32.88], [6.57, 2.55, 32.18], [3.36, 2.56, 31.43], [0.95, 2.59, 31.37], [4.91, 0.67, 31.28], [6.67, 2.53, 29.8], [2.58, 0.79, 29.69], [0.16, 0.6, 29.49], [4.89, 0.72, 28.8], [2.85, 2.69, 27.89], [7.7, 2.56, 27.44], [5.29, 2.6, 27.4], [1.04, 0.55, 27.31], [6.26, 6.32, 37.64], [2.22, 4.44, 37.6], [7.77, 4.44, 37.76], [4.57, 4.44, 37.04], [2.44, 6.32, 36.24], [7.15, 6.32, 35.5], [4.72, 6.32, 35.26], [0.66, 4.44, 35.25], [2.34, 6.33, 33.77], [6.31, 4.43, 33.72], [3.91, 4.44, 33.63], [0.67, 4.45, 32.88], [6.57, 6.31, 32.18], [3.36, 6.32, 31.44], [0.95, 6.31, 31.38], [4.96, 4.44, 31.29], [6.68, 6.36, 29.8], [2.58, 4.43, 29.84], [0.18, 4.44, 29.61], [4.88, 4.42, 28.85], [2.83, 6.24, 28.06], [7.65, 6.41, 27.45], [5.2, 6.29, 27.44], [1.15, 4.48, 27.41]], "largest_force_eV_per_A": 0.032}, "run_times": ["structure search with the learned potential PET-MAD and D3 (152 atoms): 183 s on 16 vCPUs (AMD EPYC).", "r²SCAN+rVV10 potentials and edges of a bulk crystal in our DFT code (2 atoms): 5 s on 16 vCPUs (Intel Xeon).", "HSE06 band edges of a bulk crystal in our DFT code (2 atoms): 6 s on 16 vCPUs (AMD EPYC).", "r²SCAN+rVV10 relaxation of a slab in our DFT code, 3 runs (72 to 152 atoms): 83 to 889 s each on 16 vCPUs (Intel Xeon).", "r²SCAN+rVV10 single point of a slab in our DFT code, 3 runs (72 to 152 atoms): 137 to 1,001 s each on 16 vCPUs (Intel Xeon)."]}